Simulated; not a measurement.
{"series": "Adsorption of NH2 on AlN(10-10)", "what_changes": "how the surface is ended", "about": "These values are gathered from the members' own records, and the series may have further members that aren't given here. A pair of members is compared in the methods that have both. The methods disagree on it if two put it in opposite orders, each by more than any stated margin, and it's otherwise too close to tell if one is within that margin. Signs are counted likewise. A percentage is null where the mean size is within the margin. Agreement between methods doesn't show that they're right.", "quantities": [{"quantity": "adsorption energy, in eV", "methods_and_checks": ["Plane-wave PAW DFT, with one adsorbate in a periodic slab's cell. A learned potential proposed the poses, r²SCAN+rVV10 relaxed the best, and the other functionals took its lowest structure, which they relaxed again on metals and left as it was elsewhere, so another form may be lower in them. Each value is for the lowest structure found in which the adsorbate stays whole, counted from the clean slab and the free adsorbate, and is negative for binding. A member that reacted in every start, or in effect in its lowest structure, is missing. Reactions weren't searched for and no barrier was calculated, so a member with no remark on a lower product may be only metastable too. Members can also differ in their cell, as each one's coverage shows, and unlike surfaces in their slab's thickness and in how fully they're ended."], "members": [{"member": "bare AlN(10-10)", "note": "1.1 per nm²; N bonded to the surface's Al at 1.99 Å; its class is unchecked against measurements", "r²SCAN+rVV10": -2.73, "rev-vdW-DF2": -2.71, "RPBE-D3": -2.55, "HSE06-D3": -2.66, "ωB97M-V": -2.65}, {"member": "AlN(10-10), with one F on each top Al and one H on each top N", "note": "1.1 per nm²; hydrogen-bonded; its class is unchecked against measurements", "r²SCAN+rVV10": -0.58, "rev-vdW-DF2": -0.53, "RPBE-D3": -0.5, "HSE06-D3": -0.56, "ωB97M-V": -0.58}, {"member": "AlN(10-10), with one NH₂ on each top Al and one H on each top N", "note": "1.1 per nm²; hydrogen-bonded; its class is unchecked against measurements", "r²SCAN+rVV10": -0.38, "rev-vdW-DF2": -0.45, "RPBE-D3": -0.42, "HSE06-D3": -0.32, "ωB97M-V": -0.28}, {"member": "AlN(10-10), with one OH on each top Al and one H on each top N", "note": "1.1 per nm²; hydrogen-bonded; counted from a metastable form of the clean slab; its class is unchecked against measurements", "r²SCAN+rVV10": -0.42, "rev-vdW-DF2": -0.36, "RPBE-D3": -0.36, "HSE06-D3": -0.39, "ωB97M-V": -0.39}], "agreement": {"margin": 0.05, "all methods": {"on_each_member's_sign": {"agree": 4, "disagree": 0}, "on_each_pair's_order": {"agree": 5, "disagree": 1}}, "rev-vdW-DF2 against r²SCAN+rVV10": {"on_each_member's_sign": {"agree": 4, "disagree": 0}, "on_each_pair's_order": {"agree": 5, "disagree": 0, "too_close_to_tell": 1}, "mean_difference": 0.015, "mean_absolute_difference_as_percent_of_the_mean_size": 4.9, "mean_absolute_difference_in_changes_between_members_as_percent_of_their_mean_size": 5.8}, "RPBE-D3 against r²SCAN+rVV10": {"on_each_member's_sign": {"agree": 4, "disagree": 0}, "on_each_pair's_order": {"agree": 5, "disagree": 0, "too_close_to_tell": 1}, "mean_difference": 0.07, "mean_absolute_difference_as_percent_of_the_mean_size": 8.8, "mean_absolute_difference_in_changes_between_members_as_percent_of_their_mean_size": 9.4}, "HSE06-D3 against r²SCAN+rVV10": {"on_each_member's_sign": {"agree": 4, "disagree": 0}, "on_each_pair's_order": {"agree": 5, "disagree": 0, "too_close_to_tell": 1}, "mean_difference": 0.045, "mean_absolute_difference_as_percent_of_the_mean_size": 4.4, "mean_absolute_difference_in_changes_between_members_as_percent_of_their_mean_size": 2.5}, "ωB97M-V against r²SCAN+rVV10": {"on_each_member's_sign": {"agree": 4, "disagree": 0}, "on_each_pair's_order": {"agree": 5, "disagree": 0, "too_close_to_tell": 1}, "mean_difference": 0.0525, "mean_absolute_difference_as_percent_of_the_mean_size": 5.1, "mean_absolute_difference_in_changes_between_members_as_percent_of_their_mean_size": 4.9}}}]}